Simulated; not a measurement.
{"property": "nucleation of a metal on a surface: a small cluster, flat against heaped", "metal": "Sb", "atoms": 4, "substrate": "4H-SiC(0001), with one H on each top Si atom", "series": ["Sb clusters on 4H-SiC(0001), with one H on each top Si atom, by the number of atoms", "Clusters of 4 atoms on 4H-SiC(0001), with one H on each top Si atom, by the metal", "Clusters of 4 Sb atoms, by the substrate"], "slab": "The slab was cut from the bulk crystal, with 4 bilayers and an H-capped back. The lowest bilayer and its H are held. Its cell has 120 atoms. It ends on a hexagonally stacked bilayer, which is one of this polytype's two sorts of terrace.", "method": "Plane-wave PAW DFT, with a dipole correction, a 2×2 k-mesh and 0.03 eV of Gaussian smearing, from which the energies are extrapolated to none. r²SCAN+rVV10 (cutoff 510 eV) chose the structures. PBEsol (510 eV) and rev-vdW-DF2 (510 eV) relaxed those again wherever they give a value, with no wider search. All are on r²SCAN+rVV10's lattice. HSE06+D3(BJ) (510 eV) gives single points on r²SCAN+rVV10's structures. In the DFT code each final energy had a search for lower electronic states with collinear spins, which doesn't try every magnetic order. There is no spin–orbit, zero-point or thermal term, and no vibrations were calculated. The free atom is in each method's lowest state, which needn't be the real atom's.", "search": "The learned potentials PET-MAD-S v1.6.0 and PET-OMat-S v1.0.0 (with D3) and a third one relaxed 450 random, grown and altered starts, and any that split or came within 4.3 Å of its periodic image was dropped. r²SCAN+rVV10 at 450 eV on a 1×1 k-mesh shifted off Γ began to relax 15 of their low structures, and went on with 7, of which 4 had the full settings. A potential also chose some of the relaxations' steps, but every structure here ends on DFT's own forces (at most 0.06 eV/Å, or 0.08 in the other relaxed methods).", "definitions": "A cluster is heaped if an atom sits on top of others, or stands over 1.2 Å above one and clearly further from the slab, so an upright one counts. Any other is called flat, and can be tilted, puckered or even three-dimensional. Either may be a saddle. One under which a bond of the slab has parted counts apart, as reacted. Reactions, alloying and defects weren't searched for. But for their difference, the energies are of the lower of flat and heaped, and a positive binding is a gain.", "known_errors": "This method missed our own marks against measurements. In r²SCAN+rVV10, dimers' binding on metals had a median error of 47% (0.09 eV; always guessing the measured median gives 34%), too strong in 6 of 14, with the right sign in 10 of 11 changes over 0.1 eV. Lone atoms' binding, nearly all on metals, had a median error of 26% (0.53 eV; always guessing the measured median gives 15%), too strong in 21 of 26, with the right sign in 48 of 62 changes over 0.1 eV. Whether the flat cluster of six is the lower gave the observed wetting in 50 of 59 pairs, and wrongly said 'wets' in 9 and 'does not wet' in 0, while guessing that metals alone are wetted gets 50. No nitride, silica or passivated face was among these. A search of twice the effort from another seed, on 25 random pairs of this sort, ended over 0.1 eV lower for 8 of 129 structures and as much higher for 1 (by at most 1.2 eV, or 11% of that one's binding against free atoms). It found 6 forms that the first hadn't, and missed 3. With a denser mesh (and a metal one layer thicker) or a wider sheet, the binding per atom of 12 clusters of four against free atoms moved by at most 0.09 eV (2%). Heaped less flat moved by at most 0.11 eV (10% of its mean size), but for one case whose new search missed the lowest heap, by 2.0 eV.", "doubts": ["Some of these results are doubtful; see the notes after them."], "energies_eV": {"heaped less flat, for the whole cluster (positive if flat is lower)": {"r²SCAN+rVV10": -1.71, "PBEsol": -1.98, "rev-vdW-DF2": -1.78, "HSE06+D3(BJ)": -1.73}, "binding per atom, against lone adatoms": {"r²SCAN+rVV10": 2.23, "PBEsol": 2.59, "rev-vdW-DF2": 2.36, "HSE06+D3(BJ)": 2.2}, "binding of the last atom, against a lone adatom": {"r²SCAN+rVV10": 3.76, "PBEsol": 4.29, "rev-vdW-DF2": 3.87}, "binding per atom, against free atoms": {"r²SCAN+rVV10": 2.37, "PBEsol": 2.66, "rev-vdW-DF2": 2.52, "HSE06+D3(BJ)": 2.47}, "binding against two clusters, of 2 and 2 atoms": {"r²SCAN+rVV10": 3.38, "PBEsol": 3.49, "rev-vdW-DF2": 2.98, "HSE06+D3(BJ)": 3.45}}, "agreement_on_the_sign": {"heaped less flat, for the whole cluster (positive if flat is lower)": "all 4 methods agree", "binding per atom, against lone adatoms": "all 4 methods agree"}, "structures_in_r²SCAN+rVV10": {"surface_cell_ang": [[10.65, 0.0], [-5.33, 9.22]], "flat": {"shape": "planar", "raised_atoms": 0, "distances_between_neighbours_ang": [2.77, 2.77, 2.77, 2.77], "each_atom's_nearest_in_the_slab_ang": ["H 3.17, H 3.32", "H 3.82", "H 3.06", "H 3.86"], "heights_over_the_clean_slab's_highest_atom_but_H_ang": [4.34, 5.01, 4.39, 5.02], "largest_move_of_a_slab_atom_but_H_ang": 0.01, "bader_charge_e": 0.05, "atoms'_Hirshfeld_moments_muB": [-0.6, 0.6, -0.6, 0.6], "moment_of_the_cell_muB": 0.0, "highest_filled_and_lowest_empty_level_on_the_mesh_from_the_vacuum_eV": [-5.14, -3.83], "binding_within_the_cluster_lifted_off_and_frozen_eV": 7.32, "binding_of_that_frozen_cluster_to_the_slab_eV": 0.44, "distance_to_its_periodic_image_ang": 6.8, "atoms_from_its_middle_ang": ["Sb 1.66 -0.92 -0.35", "Sb -0.92 -1.67 0.32", "Sb -1.67 0.93 -0.30", "Sb 0.93 1.66 0.33"], "nearest_slab_atoms_ang": ["H -2.43 1.55 -3.20", "H 2.90 -1.54 -3.20", "H 0.23 0.01 -3.19"]}, "heaped": {"shape": "three-dimensional", "raised_atoms": 1, "distances_between_neighbours_ang": [2.82, 2.82, 2.82, 2.83, 2.83, 2.83], "each_atom's_nearest_in_the_slab_ang": ["H 3.34", "H 3.34", "H 3.33", "H 5.22"], "heights_over_the_clean_slab's_highest_atom_but_H_ang": [4.4, 4.4, 4.38, 6.7], "largest_move_of_a_slab_atom_but_H_ang": 0.01, "bader_charge_e": 0.04, "atoms'_Hirshfeld_moments_muB": [0.0, 0.0, 0.0, 0.0], "moment_of_the_cell_muB": 0.0, "highest_filled_and_lowest_empty_level_on_the_mesh_from_the_vacuum_eV": [-5.7, -3.31], "binding_within_the_cluster_lifted_off_and_frozen_eV": 9.06, "binding_of_that_frozen_cluster_to_the_slab_eV": 0.41, "distance_to_its_periodic_image_ang": 8.3, "atoms_from_its_middle_ang": ["Sb -0.82 1.41 -0.57", "Sb -0.82 -1.41 -0.57", "Sb 1.62 0.00 -0.59", "Sb 0.02 0.00 1.73"], "nearest_slab_atoms_ang": ["H -0.01 0.00 -3.49", "H 2.65 1.54 -3.48", "H 2.65 -1.54 -3.48", "H -0.01 -3.08 -3.48", "H -0.01 3.07 -3.48", "H -2.67 1.54 -3.48", "H -2.67 -1.54 -3.48"]}}, "states_in_HSE06+D3(BJ)": {"flat": {"moment_of_the_cell_muB": 0.0, "highest_filled_and_lowest_empty_level_on_the_mesh_from_the_vacuum_eV": [-5.33, -3.66]}, "heaped": {"moment_of_the_cell_muB": 0.0, "highest_filled_and_lowest_empty_level_on_the_mesh_from_the_vacuum_eV": [-5.91, -3.11]}, "clean slab": {"band_edges_from_the_vacuum_on_a_3x3_mesh_through_Gamma_eV": [-6.5, -3.08]}, "D3's_part_of_heaped_less_flat_which_can_jump_with_coordination_eV": 0.09}, "lone_adatom": {"binding_against_the_free_atom_eV": {"r²SCAN+rVV10": 0.14, "PBEsol": 0.07, "rev-vdW-DF2": 0.16, "HSE06+D3(BJ)": 0.27}, "in_r²SCAN+rVV10": {"each_atom's_nearest_in_the_slab_ang": ["H 3.32"], "heights_over_the_clean_slab's_highest_atom_but_H_ang": [4.3], "largest_move_of_a_slab_atom_but_H_ang": 0.0, "bader_charge_e": 0.02, "atoms'_Hirshfeld_moments_muB": [2.8], "moment_of_the_cell_muB": 3.0, "highest_filled_and_lowest_empty_level_on_the_mesh_from_the_vacuum_eV": [-5.68, -3.35]}}, "free_atom's_unpaired_electrons": {"r²SCAN+rVV10": 3.0, "PBEsol": 3.0, "rev-vdW-DF2": 3.0, "HSE06+D3(BJ)": 3.0}, "clean_slab_in_r²SCAN+rVV10": {"band_edges_from_the_vacuum_on_a_3x3_mesh_through_Gamma_eV": [-6.13, -3.29]}, "other_runs": "Those of the lone adatom, the clean slab and the other references are in this pair's record of two atoms, and each smaller cluster's in its own.", "notes_on_the_results": {"doubts": ["With 1 Sb a reacted structure lies lower in r²SCAN+rVV10, so the intact ones that the energies use are only metastable."]}, "run_times": ["relaxations with a learned potential, and not DFT, 5 runs (124 atoms): 1 to 16 s each on one shared H100.", "search for a cluster's structures on the learned potential PET-MAD-S v1.6.0 (124 atoms): 550 s on 8 vCPUs (AMD EPYC).", "search for a cluster's structures on the learned potential PET-OMat-S v1.0.0 (124 atoms): 651 s on 8 vCPUs (AMD EPYC).", "r²SCAN+rVV10 points of a first look at a cluster, in the DFT code, 4 runs (124 atoms): 11 to 13 s each on one H100.", "r²SCAN+rVV10 points of a first look at a cluster (first steps chosen on PET-OMat-S v1.0.0, corrected to them), in the DFT code, 4 runs (124 atoms): 18 to 21 s each on one H100.", "r²SCAN+rVV10 points of a first look at a cluster (first steps chosen on PET-MAD-S v1.6.0, corrected to them), in the DFT code, 7 runs (124 atoms): 19 to 43 s each on one H100.", "r²SCAN+rVV10 points that relax a cluster (first steps chosen on PET-MAD-S v1.6.0, corrected to them), in the DFT code, 3 runs (124 atoms): 21 to 22 s each on one H100.", "r²SCAN+rVV10 points that relax a cluster (first steps chosen on PET-OMat-S v1.0.0, corrected to them), in the DFT code (124 atoms): 25 s on one H100.", "r²SCAN+rVV10 points that relax a cluster, in the DFT code (124 atoms): 34 s on one H100.", "r²SCAN+rVV10 points that relax a cluster, with the search for lower states (first steps chosen on PET-OMat-S v1.0.0, corrected to them), in the DFT code (124 atoms): 66 s on one H100.", "r²SCAN+rVV10 points that relax a cluster, with the search for lower states (first steps chosen on PET-MAD-S v1.6.0, corrected to them), in the DFT code, 2 runs (124 atoms): 29 to 38 s each on one H100.", "r²SCAN+rVV10 points that relax a cluster, with the search for lower states, in the DFT code (124 atoms): 17 s on one H100.", "PBEsol points that relax a cluster, with the search for lower states (first steps chosen on PET-OMat-S v1.0.0, corrected to them), in the DFT code (124 atoms): 40 s on one H100.", "rev-vdW-DF2 points that relax a cluster, with the search for lower states (first steps chosen on PET-OMat-S v1.0.0, corrected to them), in the DFT code (124 atoms): 26 s on one H100.", "HSE06+D3(BJ) single point of a cluster on its slab, with the search for lower states, in the DFT code, 2 runs (124 atoms): 34 to 41 s each on one H100.", "r²SCAN+rVV10 single points of a cluster lifted off its slab, with the search for lower states, in the DFT code, 2 runs (4 atoms): 13 s each on one H100.", "PBEsol points that relax a cluster, with the search for lower states, in the DFT code (124 atoms): 13 s on one H100.", "rev-vdW-DF2 points that relax a cluster, with the search for lower states, in the DFT code (124 atoms): 21 s on one H100."]}